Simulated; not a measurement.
{"material": "R-3m SrCN₂(01-12) on Pmc2₁ InGaN₂(100) [wurtzite (11-20)]", "family": "junctions of semiconductors and insulators", "design": {"substrate": "InGaN2", "film": "SrCN2", "fit": 1}, "method": "One abrupt interface between two stoichiometric slabs in vacuum, at 0 K, with the film strained to the substrate. Indices are on the axes of each space group's standard setting. Each crystal was relaxed beforehand in r²SCAN+rVV10 in VASP. The learned potential PET-MAD ranked its faces and endings, and with D3 chose the arrangement, and but for magnetic metals and some other magnets set the film's thinning and inner displacements and each slab's far face, which DFT holds as they are. r²SCAN+rVV10 in our DFT code (PAW, 480 eV, dipole correction) relaxed up to 6 Å on each side of the interface, and the same atoms of each slab alone, for up to three pairs of endings. The values are those of the pair with the highest work of separation less the cost of its two cuts, which is the potential's less what the bare slabs gain in DFT. Band edges are those of the unstrained bulk crystals in HSE06, plus any spin–orbit shift from r²SCAN in VASP, lined up by the atoms' potentials in each slab's middle, and followed to the interface along any field there.", "check_against_measurements": {"summary": "The valence offsets were compared with published measurements on 103 pairs, whatever face was measured, and the conduction offsets on 40, many of them derived from measured gaps. They were 0.91 and 0.93 eV off (root mean square). Half of the valence offsets were within 0.38 eV, but 19 missed by over 1 eV, and the worst by 3.9 eV. Sorted afterwards, those with a face that is said to be made neutral by a partly filled plane, or with a warning of a field, did no better than predicting no change, and those with a gap of over 6 eV were about 1.2 eV off. The work and the dipole are unchecked. About a fifth of the library was added after this comparison: most of its magnets, ordered alloys and semimetals, every crystal of over 24 atoms, and those with Pr, Nd or a noble gas.", "properties": {"valence offset": {"bar": "missed, with a mean error in a change of 0.92 eV, against a bar of 0.35 and 1.76 for predicting no change", "least_change_taken_as_resolved": "0.95 eV"}, "conduction offset": {"bar": "missed, with a mean error in a change of 0.70 eV, against a bar of 0.35 and 1.42 for predicting no change", "least_change_taken_as_resolved": "0.95 eV"}}}, "known_limit": "Our DFT code often warns that a k-mesh, which is shifted off Γ, lacks the crystal's symmetry. For 107 bulk crystals with that warning, the HSE06 gaps were within 0.1 eV of VASP's. Its effect on the slabs is untested.", "warnings": ["Under this face, InGaN₂'s ordered cell has planes with unlike shares of In and Ga, where a random alloy's are alike. So its bare levels and the values belong to this ordering and ending, and needn't be the alloy's.", "InGaN₂ is a small ordered cell, which stands for a crystal whose mixed atoms are usually disordered. Its gap and band edges may differ from a random one's by a few tenths of an eV.", "Nothing tests how far the two crystals would react in time, or whether this interface could be grown. Other faces, endings or oxygen contents can give very different values."], "caution": "Some of these results are doubtful; see the notes after them.", "substrate": {"formula": "InGaN2", "space_group": "Pmc2_1", "lattice_lengths_A": [3.341, 5.848, 5.45], "face": "(100)", "cells_in_the_ending": 1, "outer_planes_before_relaxing": "Ga₂N₂, In₂N₂ at 1.7 Å", "on_the_relaxed_bare_face": "each element's outermost atom lies at a depth of 0.0 Å for N, 0.3 Å for Ga and 1.6 Å for In", "hse06_gap_eV": 1.59, "r2scan_rvv10_gap_without_spin_orbit_coupling_eV": 0.82, "spin_orbit_coupling_included": true, "bare_ionisation_energy_eV": 6.71, "bare_electron_affinity_eV": 5.12}, "film": {"formula": "SrCN2", "space_group": "R-3m", "lattice_lengths_A": [3.952, 3.952, 15.122], "face": "(01-12)", "cells_in_the_ending": 1, "outer_planes_before_relaxing": "N, SrC at 0.5 Å, N at 1.0 Å", "on_the_relaxed_bare_face": "each element's outermost atom lies at a depth of 0.0 Å for N, 0.5 Å for C and 0.5 Å for Sr", "note": "The lattice lengths are the unstrained crystal's, and the bare levels the strained film's.", "hse06_gap_eV": 4.41, "r2scan_rvv10_gap_without_spin_orbit_coupling_eV": 3.46, "spin_orbit_coupling_included": true, "bare_ionisation_energy_eV": 5.22, "bare_electron_affinity_eV": 0.81}, "fit": "3 cells of SrCN₂(01-12) on 2 of InGaN₂(100), with [01-1-1] along [001], in 63.7 Å² and 184 atoms; the film is strained by −1.4% and −1.5% in the plane and +2.6% along its normal", "values": {"valence_offset_eV": -0.66, "conduction_offset_eV": 2.15, "work_of_separation_J_per_m2": 0.95, "shortest_distance_across_A": 2.04, "interface_dipole_eV": -2.16, "alignment": "straddling (type I), with the lower conduction edge in InGaN₂ and the higher valence edge in InGaN₂"}, "standard_errors": {}, "definitions": {"valence_offset_eV": "The film's valence edge less the substrate's.", "conduction_offset_eV": "The film's conduction edge less the substrate's.", "work_of_separation_J_per_m2": "The energy to part the interface into two relaxed slabs, with the film still strained.", "shortest_distance_across_A": "The shortest distance between an atom of the substrate and one of the film.", "interface_dipole_eV": "How far joining raises the film's levels against the substrate's, from where a common vacuum level puts them."}, "search": ["the learned potential PET-MAD, with D3's dispersion, relaxed 32 placings of 2 pairs of endings, and has a work of separation of 0.93 J/m² for this one", "InGaN₂ ends, before relaxing and in one cell of its face, in Ga₂N₂, In₂N₂ at 1.7 Å", "SrCN₂ ends, before relaxing and in one cell of its face, in N, SrC at 0.5 Å, N at 1.0 Å", "InGaN₂'s indices are on its ordered cell's axes, and its (100) is the (11-20) face of its parent wurtzite"], "other_endings": ["in the same DFT with InGaN₂ ending in In₂N₂, Ga₂N₂ at 1.7 Å, which ranks 0.03 J/m² behind: valence offset −0.90 eV, conduction offset +1.92 eV, dipole −1.21 eV and work of separation 0.91 J/m², with a bare ionisation energy of 5.53 eV for InGaN₂ and N–In nearest across (its joined cell's furthest atom, of N, moved 1.51 Å; less sure, for a rearranged joined cell)"], "bonding": "shortest distance across 2.04 Å (N–Ga, the film's atom first); contacts within 1.17 times their covalent radii and 0.7 Å of both atoms' shortest: N–Ga 4.7 per nm² at 2.04–2.10 Å, Sr–N 7.8 per nm² at 2.57–3.10 Å, Sr–Ga 1.6 per nm² at 3.03 Å", "structure": {"cell_A": [[5.45, 0.0, 0.0], [0.0, 11.697, 0.0], [0.0, 0.0, 53.76]], "symbols": "In In N N Ga Ga N N In In N N Ga Ga N N In In N N Ga Ga N N In In N N Ga Ga N N In In N N Ga Ga N N In In N N Ga Ga N N In In N N Ga Ga N N In In N N Ga Ga N N In In N N Ga Ga N N In In N N Ga Ga N N In In N N Ga Ga N N In In N N Ga Ga N N In In N N Ga Ga N N In In N N Ga Ga N N N Sr C N N Sr C N N Sr C N N Sr C N N Sr C N N Sr C N N Sr C N N Sr C N N Sr C N N Sr C N N Sr C N N Sr C N N Sr C N N Sr C N N Sr C N N Sr C N N Sr C N N Sr C N", "substrate_atoms": 112, "positions_from_the_learned_potential_A": [[0.11, 4.96, 6.8], [2.84, 0.89, 6.8], [2.16, 4.76, 6.69], [4.89, 1.09, 6.69], [2.73, 3.87, 8.31], [0.0, 1.98, 8.31], [4.67, 3.75, 8.3], [1.95, 2.1, 8.3], [0.0, 4.83, 10.01], [2.73, 1.01, 10.01], [2.18, 4.77, 10.01], [4.9, 1.08, 10.01], [2.73, 3.86, 11.67], [0.01, 1.99, 11.67], [4.68, 3.76, 11.67], [1.95, 2.09, 11.67], [0.0, 4.84, 13.34], [2.73, 1.01, 13.34], [2.17, 4.77, 13.34], [4.9, 1.08, 13.34], [2.73, 3.86, 15.01], [0.01, 1.99, 15.01], [4.68, 3.76, 15.01], [1.95, 2.09, 15.01], [0.0, 4.84, 16.68], [2.73, 1.01, 16.68], [2.17, 4.77, 16.68], [4.9, 1.08, 16.68], [2.73, 3.86, 18.35], [0.01, 1.99, 18.35], [4.68, 3.76, 18.35], [1.95, 2.09, 18.35], [0.0, 4.84, 20.02], [2.73, 1.01, 20.02], [2.17, 4.77, 20.02], [4.9, 1.08, 20.02], [2.73, 3.86, 21.69], [0.01, 1.99, 21.69], [4.68, 3.76, 21.69], [1.95, 2.09, 21.69], [0.0, 4.84, 23.36], [2.73, 1.01, 23.36], [2.17, 4.77, 23.36], [4.9, 1.08, 23.36], [2.75, 3.82, 24.93], [0.01, 1.96, 25.06], [4.69, 3.74, 25.04], [1.96, 2.04, 25.06], [5.44, 4.89, 26.73], [2.71, 0.95, 26.8], [2.13, 4.84, 26.49], [4.9, 1.05, 26.76], [2.84, 3.69, 27.76], [0.08, 2.17, 28.27], [4.59, 3.83, 28.34], [1.97, 2.2, 28.36], [0.11, 10.81, 6.8], [2.84, 6.74, 6.8], [2.16, 10.61, 6.69], [4.89, 6.93, 6.69], [2.73, 9.72, 8.31], [0.0, 7.83, 8.31], [4.67, 9.6, 8.3], [1.95, 7.94, 8.3], [0.0, 10.68, 10.01], [2.73, 6.86, 10.01], [2.18, 10.62, 10.01], [4.9, 6.93, 10.01], [2.73, 9.71, 11.67], [0.01, 7.84, 11.67], [4.68, 9.61, 11.67], [1.95, 7.93, 11.67], [0.0, 10.69, 13.34], [2.73, 6.86, 13.34], [2.17, 10.62, 13.34], [4.9, 6.93, 13.34], [2.73, 9.71, 15.01], [0.01, 7.84, 15.01], [4.68, 9.61, 15.01], [1.95, 7.93, 15.01], [0.0, 10.69, 16.68], [2.73, 6.86, 16.68], [2.17, 10.62, 16.68], [4.9, 6.93, 16.68], [2.73, 9.71, 18.35], [0.01, 7.84, 18.35], [4.68, 9.61, 18.35], [1.95, 7.93, 18.35], [0.0, 10.69, 20.02], [2.73, 6.86, 20.02], [2.17, 10.62, 20.02], [4.9, 6.93, 20.02], [2.73, 9.71, 21.69], [0.01, 7.84, 21.69], [4.68, 9.61, 21.69], [1.95, 7.93, 21.69], [0.0, 10.69, 23.36], [2.73, 6.86, 23.36], [2.17, 10.62, 23.36], [4.9, 6.93, 23.36], [2.73, 9.72, 25.02], [0.01, 7.87, 25.02], [4.68, 9.65, 25.08], [1.95, 7.95, 25.02], [5.39, 10.63, 26.89], [2.74, 6.88, 26.72], [2.12, 10.6, 26.7], [4.89, 6.95, 26.66], [2.69, 9.54, 28.22], [0.06, 7.83, 28.31], [4.57, 9.52, 28.55], [1.95, 7.81, 28.41], [0.17, 7.67, 47.07], [1.7, 5.72, 46.59], [4.49, 3.77, 46.62], [3.35, 3.77, 46.14], [1.47, 5.72, 44.04], [3.12, 3.77, 43.51], [0.39, 5.72, 43.47], [4.75, 5.72, 42.9], [2.76, 7.73, 40.92], [4.43, 5.68, 40.3], [1.7, 3.73, 40.3], [0.65, 3.63, 39.69], [4.15, 5.78, 37.72], [0.37, 3.73, 37.1], [3.09, 5.68, 37.1], [2.04, 5.58, 36.49], [5.41, 7.52, 34.47], [1.73, 5.64, 33.85], [4.54, 3.71, 33.9], [3.46, 3.76, 33.32], [1.62, 5.55, 31.06], [3.51, 3.64, 30.74], [0.67, 6.03, 30.46], [5.15, 6.52, 29.88], [0.17, 11.57, 47.07], [1.7, 9.62, 46.59], [4.49, 7.67, 46.62], [3.35, 7.67, 46.14], [1.47, 9.62, 44.04], [3.12, 7.67, 43.51], [0.39, 9.62, 43.47], [4.75, 9.62, 42.9], [2.76, 11.63, 40.92], [4.43, 9.58, 40.3], [1.7, 7.63, 40.3], [0.65, 7.53, 39.69], [4.15, 9.68, 37.72], [0.37, 7.63, 37.1], [3.09, 9.58, 37.1], [2.04, 9.48, 36.49], [0.08, 11.58, 34.52], [1.56, 9.53, 33.93], [4.33, 7.6, 33.88], [3.25, 7.66, 33.29], [2.01, 10.21, 30.01], [3.18, 7.77, 30.69], [1.08, 9.89, 30.76], [0.25, 9.58, 31.59], [0.17, 3.77, 47.07], [1.7, 1.82, 46.59], [4.49, 11.57, 46.62], [3.35, 11.57, 46.14], [1.47, 1.82, 44.04], [3.12, 11.57, 43.51], [0.39, 1.83, 43.47], [4.75, 1.82, 42.9], [2.76, 3.83, 40.92], [4.43, 1.78, 40.3], [1.7, 11.53, 40.3], [0.65, 11.43, 39.69], [4.15, 1.88, 37.72], [0.37, 11.53, 37.1], [3.09, 1.78, 37.1], [2.04, 1.68, 36.49], [0.18, 3.65, 34.46], [1.86, 1.72, 33.96], [4.44, 11.44, 33.98], [3.35, 11.34, 33.42], [1.98, 1.64, 31.4], [3.93, 11.41, 30.89], [0.93, 1.65, 30.81], [5.27, 1.68, 30.24]], "relaxed_positions_A": [[0.11, 4.96, 6.8], [2.84, 0.89, 6.8], [2.16, 4.76, 6.69], [4.89, 1.09, 6.69], [2.73, 3.87, 8.31], [0.0, 1.98, 8.31], [4.67, 3.75, 8.3], [1.95, 2.1, 8.3], [0.0, 4.83, 10.01], [2.73, 1.01, 10.01], [2.18, 4.77, 10.01], [4.9, 1.08, 10.01], [2.73, 3.86, 11.67], [0.01, 1.99, 11.67], [4.68, 3.76, 11.67], [1.95, 2.09, 11.67], [0.0, 4.84, 13.34], [2.73, 1.01, 13.34], [2.17, 4.77, 13.34], [4.9, 1.08, 13.34], [2.73, 3.86, 15.01], [0.01, 1.99, 15.01], [4.68, 3.76, 15.01], [1.95, 2.09, 15.01], [0.0, 4.84, 16.68], [2.73, 1.01, 16.68], [2.17, 4.77, 16.68], [4.9, 1.08, 16.68], [2.73, 3.86, 18.35], [0.01, 1.99, 18.35], [4.68, 3.76, 18.35], [1.95, 2.09, 18.35], [0.0, 4.84, 20.02], [2.73, 1.01, 20.02], [2.17, 4.77, 20.02], [4.9, 1.08, 20.02], [2.73, 3.86, 21.69], [0.01, 1.99, 21.69], [4.68, 3.76, 21.69], [1.95, 2.09, 21.69], [0.0, 4.84, 23.36], [2.73, 1.01, 23.36], [2.17, 4.77, 23.36], [4.9, 1.08, 23.36], [2.75, 3.82, 24.92], [0.01, 1.96, 25.05], [4.69, 3.74, 25.05], [1.97, 2.04, 25.07], [5.45, 4.9, 26.73], [2.72, 0.95, 26.79], [2.13, 4.85, 26.48], [4.91, 1.05, 26.77], [2.86, 3.69, 27.74], [0.1, 2.17, 28.27], [4.6, 3.83, 28.34], [1.99, 2.21, 28.38], [0.11, 10.81, 6.8], [2.84, 6.74, 6.8], [2.16, 10.61, 6.69], [4.89, 6.93, 6.69], [2.73, 9.72, 8.31], [0.0, 7.83, 8.31], [4.67, 9.6, 8.3], [1.95, 7.94, 8.3], [0.0, 10.68, 10.01], [2.73, 6.86, 10.01], [2.18, 10.62, 10.01], [4.9, 6.93, 10.01], [2.73, 9.71, 11.67], [0.01, 7.84, 11.67], [4.68, 9.61, 11.67], [1.95, 7.93, 11.67], [0.0, 10.69, 13.34], [2.73, 6.86, 13.34], [2.17, 10.62, 13.34], [4.9, 6.93, 13.34], [2.73, 9.71, 15.01], [0.01, 7.84, 15.01], [4.68, 9.61, 15.01], [1.95, 7.93, 15.01], [0.0, 10.69, 16.68], [2.73, 6.86, 16.68], [2.17, 10.62, 16.68], [4.9, 6.93, 16.68], [2.73, 9.71, 18.35], [0.01, 7.84, 18.35], [4.68, 9.61, 18.35], [1.95, 7.93, 18.35], [0.0, 10.69, 20.02], [2.73, 6.86, 20.02], [2.17, 10.62, 20.02], [4.9, 6.93, 20.02], [2.73, 9.71, 21.69], [0.01, 7.84, 21.69], [4.68, 9.61, 21.69], [1.95, 7.93, 21.69], [0.0, 10.69, 23.36], [2.73, 6.86, 23.36], [2.17, 10.62, 23.36], [4.9, 6.93, 23.36], [2.73, 9.72, 25.02], [0.01, 7.87, 25.02], [4.68, 9.65, 25.08], [1.95, 7.95, 25.02], [5.39, 10.63, 26.89], [2.74, 6.89, 26.72], [2.12, 10.6, 26.7], [4.9, 6.96, 26.66], [2.69, 9.54, 28.21], [0.07, 7.84, 28.31], [4.57, 9.52, 28.57], [1.96, 7.82, 28.42], [0.23, 7.65, 47.03], [1.76, 5.7, 46.55], [4.55, 3.75, 46.58], [3.41, 3.75, 46.11], [1.53, 5.7, 44.0], [3.18, 3.75, 43.48], [0.45, 5.7, 43.44], [4.81, 5.7, 42.86], [2.82, 7.71, 40.88], [4.49, 5.66, 40.27], [1.76, 3.71, 40.27], [0.71, 3.61, 39.65], [4.21, 5.76, 37.68], [0.43, 3.71, 37.07], [3.15, 5.66, 37.07], [2.1, 5.56, 36.45], [5.43, 7.5, 34.48], [1.73, 5.62, 33.8], [4.57, 3.69, 33.89], [3.49, 3.76, 33.31], [1.62, 5.54, 31.07], [3.5, 3.6, 30.7], [0.66, 6.02, 30.47], [5.15, 6.51, 29.88], [0.23, 11.55, 47.03], [1.76, 9.6, 46.55], [4.55, 7.65, 46.58], [3.41, 7.65, 46.11], [1.53, 9.6, 44.0], [3.18, 7.65, 43.48], [0.45, 9.6, 43.44], [4.81, 9.6, 42.86], [2.82, 11.61, 40.88], [4.49, 9.56, 40.27], [1.76, 7.61, 40.27], [0.71, 7.51, 39.65], [4.21, 9.66, 37.68], [0.43, 7.61, 37.07], [3.15, 9.56, 37.07], [2.1, 9.46, 36.45], [0.12, 11.58, 34.51], [1.58, 9.51, 33.9], [4.35, 7.57, 33.89], [3.27, 7.63, 33.3], [2.01, 10.22, 30.01], [3.18, 7.74, 30.68], [1.12, 9.86, 30.78], [0.29, 9.51, 31.61], [0.23, 3.75, 47.03], [1.76, 1.8, 46.55], [4.55, 11.55, 46.58], [3.41, 11.55, 46.11], [1.53, 1.8, 44.0], [3.18, 11.55, 43.48], [0.45, 1.81, 43.44], [4.81, 1.8, 42.86], [2.82, 3.81, 40.88], [4.49, 1.76, 40.27], [1.76, 11.51, 40.27], [0.71, 11.4, 39.65], [4.21, 1.86, 37.68], [0.43, 11.51, 37.07], [3.15, 1.76, 37.07], [2.1, 1.66, 36.45], [0.21, 3.62, 34.46], [1.91, 1.7, 33.92], [4.47, 11.43, 33.98], [3.38, 11.29, 33.42], [2.01, 1.58, 31.4], [4.0, 11.35, 30.85], [0.95, 1.62, 30.83], [5.29, 1.68, 30.26]], "largest_force_eV_per_A": 0.072}, "notes_on_the_results": {"warnings": ["The joined cell has rearranged, moving an atom of N in SrCN₂ by 1.8 Å, and another search could end elsewhere."]}, "run_times": ["structure search with the learned potential PET-MAD and D3 (184 atoms): 725 s on 16 vCPUs (Intel Xeon).", "r²SCAN+rVV10 potentials and edges of a bulk crystal in our DFT code, 2 runs (4 to 8 atoms): 4 to 8 s each on 16 vCPUs (AMD EPYC).", "HSE06 band edges of a bulk crystal in our DFT code, 2 runs (4 to 8 atoms): 6 to 22 s each on 16 vCPUs (AMD EPYC).", "r²SCAN+rVV10 relaxation of a slab in our DFT code, 5 runs (72 to 184 atoms): 60 to 756 s each on 16 vCPUs (AMD EPYC, Intel Xeon).", "r²SCAN+rVV10 single point of a slab in our DFT code, 5 runs (72 to 184 atoms): 23 to 193 s each on 16 vCPUs (AMD EPYC, Intel Xeon)."]}